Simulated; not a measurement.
{"series": "Adsorption of compounds of Mo on fluorinated bixbyite Y₂O₃(111), with 3.1 bridging F per nm²", "what_changes": "the ligands", "about": "These values are gathered from the members' own records, and the series may have further members that aren't given here. A pair of members is compared in the methods that have both. The methods disagree on it if two put it in opposite orders, each by more than any stated margin, and it's otherwise too close to tell if one is within that margin. Signs are counted likewise. A percentage is null where the mean size is within the margin. Agreement between methods doesn't show that they're right.", "quantities": [{"quantity": "adsorption energy, in eV", "methods_and_checks": ["Plane-wave PAW DFT, with one adsorbate in a periodic slab's cell. A learned potential proposed the poses, r²SCAN+rVV10 relaxed the best, and the other functionals took its lowest structure, which they relaxed again on metals and left as it was elsewhere, so another form may be lower in them. Each value is for the lowest structure found in which the adsorbate stays whole, counted from the clean slab and the free adsorbate, and is negative for binding. A member that reacted in every start, or in effect in its lowest structure, is missing. Reactions weren't searched for and no barrier was calculated, so a member with no remark on a lower product may be only metastable too. Members can also differ in their cell, as each one's coverage shows, and unlike surfaces in their slab's thickness and in how fully they're ended."], "members": [{"member": "MoO2Cl2", "note": "0.5 per nm²; Mo bonded to the surface's O at 1.91 Å; the search also met a lower product of a reaction, at -2.94 eV in r²SCAN+rVV10; its class is unchecked against measurements", "r²SCAN+rVV10": -2.61, "rev-vdW-DF2": -2.17, "RPBE-D3": -1.82, "HSE06-D3": -2.65, "ωB97M-V": -2.5}, {"member": "MoCl5", "note": "0.5 per nm²; Mo bonded to the surface's O at 1.83 Å; its class is unchecked against measurements", "r²SCAN+rVV10": -3.33, "rev-vdW-DF2": -2.82, "RPBE-D3": -2.76, "HSE06-D3": -3.53, "ωB97M-V": -3.48}, {"member": "MoF6", "note": "0.5 per nm²; Mo bonded to the surface's O at 1.75 Å, with 1 Mo–F bond much stretched, with 1 Y–O bond of the slab opened; its class is unchecked against measurements; its own record has a doubt", "r²SCAN+rVV10": -3.07, "rev-vdW-DF2": -2.42, "RPBE-D3": -1.92, "HSE06-D3": -2.98, "ωB97M-V": -3.04}, {"member": "Mo(CO)6", "note": "0.5 per nm²; O bonded to the surface's Y at 2.33 Å, with 2 Y–O bonds of the slab opened; its class is unchecked against measurements", "r²SCAN+rVV10": -1.26, "rev-vdW-DF2": -0.83, "RPBE-D3": -0.37, "HSE06-D3": -1.29, "ωB97M-V": -1.09}], "agreement": {"margin": 0.05, "all methods": {"on_each_member's_sign": {"agree": 4, "disagree": 0}, "on_each_pair's_order": {"agree": 6, "disagree": 0}}, "rev-vdW-DF2 against r²SCAN+rVV10": {"on_each_member's_sign": {"agree": 4, "disagree": 0}, "on_each_pair's_order": {"agree": 6, "disagree": 0}, "mean_difference": 0.508, "mean_absolute_difference_as_percent_of_the_mean_size": 19.8, "mean_absolute_difference_in_changes_between_members_as_percent_of_their_mean_size": 10.9}, "RPBE-D3 against r²SCAN+rVV10": {"on_each_member's_sign": {"agree": 4, "disagree": 0}, "on_each_pair's_order": {"agree": 6, "disagree": 0}, "mean_difference": 0.85, "mean_absolute_difference_as_percent_of_the_mean_size": 33.1, "mean_absolute_difference_in_changes_between_members_as_percent_of_their_mean_size": 27.6}, "HSE06-D3 against r²SCAN+rVV10": {"on_each_member's_sign": {"agree": 4, "disagree": 0}, "on_each_pair's_order": {"agree": 6, "disagree": 0}, "mean_difference": -0.045, "mean_absolute_difference_as_percent_of_the_mean_size": 3.5, "mean_absolute_difference_in_changes_between_members_as_percent_of_their_mean_size": 13.2}, "ωB97M-V against r²SCAN+rVV10": {"on_each_member's_sign": {"agree": 4, "disagree": 0}, "on_each_pair's_order": {"agree": 6, "disagree": 0}, "mean_difference": 0.04, "mean_absolute_difference_as_percent_of_the_mean_size": 4.5, "mean_absolute_difference_in_changes_between_members_as_percent_of_their_mean_size": 15.6}}}]}